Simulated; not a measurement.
{"formula": "RaMgSi", "space_group": "P4/nmm", "property": "plasma frequency and Fermi velocity", "method": {"name": "r²SCAN", "program": "The DFT code and BoltzTraP2 26.3.1", "known_error": "In our tests on 28 metals, its plasma frequencies missed the measured ones by 13% in the median and were mostly too high, most of all in the magnets Fe and FeSn, at 1.7 and 2.6 times the measured."}, "notes": ["BoltzTraP2 interpolated the bands from 288 irreducible k-points. The sums over the Fermi surface are at 300 K, without spin–orbit coupling. The plasma frequency is Drude's, unscreened. All electrons are taken to have one mean free path λ, which isn't calculated. Correlations that make electrons heavier are left out.", "The remaining notes are on the crystal's structure and ground state.", "Nearly all the compounds of Ra from which the hull is built are copies of like elements' compounds, so a missing competing phase is likelier than usual."], "caution": "Some of these results are doubtful; see the notes after them.", "values": {"plasma_frequency_eV": 1.14, "rms_fermi_velocity_1e5_m_per_s": 4.05, "resistivity_times_mean_free_path_1e-16_ohm_m2": 167, "lowest_plasma_frequency_eV": 0.73, "highest_plasma_frequency_eV": 1.29, "resistivity_times_mean_free_path_along_best_axis_1e-16_ohm_m2": 139, "resistivity_times_mean_free_path_along_worst_axis_1e-16_ohm_m2": 282}, "structure": {"origin_choice": 2, "cell": {"a": 4.707, "c": 8.125}, "sites": [["Ra", "2c", 0.25, 0.25, 0.3382], ["Mg", "2a", 0.75, 0.25, 0], ["Si", "2c", 0.25, 0.25, 0.8055]], "relaxed_in": "r²SCAN", "starting_structure": "a guess, made by putting other elements into another crystal's structure, with its cell estimated from like compounds, by learned potentials and a fit to DFT's volumes"}, "ground_state": {"method": "r²SCAN", "program": "dft", "energy_above_hull_meV_per_atom": 0, "magnetic_order": "none"}, "notes_on_the_results": {"notes": ["The plasma frequency is 1.29 eV in the ab plane and 0.73 along c, with a root mean square of 1.14. On their own k-mesh, these sums have 0.090 states per eV and atom at the Fermi level.", "The resistivity times λ is 139 × 10⁻¹⁶ Ω m² in the ab plane and 282 along c, with a harmonic mean of 167.", "In this method it has few carriers, whose number rests on a slight overlap of the bands, so these figures are only rough."]}, "run_times": {"this_property": ["r²SCAN single point with band energies, 2 runs (6 atoms, 294 k-points): 23 s (bands at 50 k-points) and 32 s (bands at 126 k-points) on 4 vCPUs (Intel Xeon).", "r²SCAN single point with band energies, 3 runs (6 atoms, 294 k-points): from 11 s (bands at 288 k-points) to 15 s (bands at 320 k-points) on 16 vCPUs (Intel Xeon), summing to 40 s.", "BoltzTraP2, band interpolation and Boltzmann transport, 3 runs (6 atoms, 4 bands): from 2 s (50 irreducible k-points) to 2 s (288 irreducible k-points) on 4 vCPUs (AMD EPYC), summing to 6 s.", "Together these used 15 vCPU-minutes."]}}